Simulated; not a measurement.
{"material": "Pm-3m LaAlO₃(110) on P2/c InNbO₄(110)", "family": "junctions of semiconductors and insulators", "design": {"substrate": "InNbO4", "film": "LaAlO3 Pm-3m", "fit": 1}, "method": "One abrupt interface between two stoichiometric slabs in vacuum, at 0 K, with the film strained to the substrate. Indices are on the axes of each space group's standard setting. Each crystal was relaxed beforehand in r²SCAN+rVV10 in VASP. The learned potential PET-MAD ranked its faces and endings, and with D3 chose the arrangement, and but for magnetic metals and some other magnets set the film's thinning and inner displacements and each slab's far face, which DFT holds as they are. r²SCAN+rVV10 in our DFT code (PAW, 480 eV, dipole correction) relaxed up to 6 Å on each side of the interface, and the same atoms of each slab alone, for up to three pairs of endings. The values are those of the pair with the highest work of separation less the cost of its two cuts, which is the potential's less what the bare slabs gain in DFT. Band edges are those of the unstrained bulk crystals in HSE06, plus any spin–orbit shift from r²SCAN in VASP, lined up by the atoms' potentials in each slab's middle, and followed to the interface along any field there.", "check_against_measurements": {"summary": "The valence offsets were compared with published measurements on 103 pairs, whatever face was measured, and the conduction offsets on 40, many of them derived from measured gaps. They were 0.91 and 0.93 eV off (root mean square). Half of the valence offsets were within 0.38 eV, but 19 missed by over 1 eV, and the worst by 3.9 eV. Sorted afterwards, those with a face that is said to be made neutral by a partly filled plane, or with a warning of a field, did no better than predicting no change, and those with a gap of over 6 eV were about 1.2 eV off. The work and the dipole are unchecked. About a fifth of the library was added after this comparison: most of its magnets, ordered alloys and semimetals, every crystal of over 24 atoms, and those with Pr, Nd or a noble gas.", "properties": {"valence offset": {"bar": "missed, with a mean error in a change of 0.92 eV, against a bar of 0.35 and 1.76 for predicting no change", "least_change_taken_as_resolved": "0.95 eV"}, "conduction offset": {"bar": "missed, with a mean error in a change of 0.70 eV, against a bar of 0.35 and 1.42 for predicting no change", "least_change_taken_as_resolved": "0.95 eV"}}}, "warnings": ["Nothing tests how far the two crystals would react in time, or whether this interface could be grown. Other faces, endings or oxygen contents can give very different values."], "caution": "Some of these results are doubtful; see the notes after them.", "substrate": {"formula": "InNbO4", "space_group": "P2/c", "lattice_lengths_A": [4.849, 5.783, 5.146], "face": "(110)", "cells_in_the_ending": 1, "outer_planes_before_relaxing": "InNbO₂, O₂ at 0.8 Å, O₂ at 2.0 Å, InNbO₂ at 2.7 Å", "on_the_relaxed_bare_face": "each element's outermost atom lies at a depth of 0.0 Å for O, 0.6 Å for In and 0.7 Å for Nb", "hse06_gap_eV": 4.87, "r2scan_rvv10_gap_without_spin_orbit_coupling_eV": 3.82, "spin_orbit_coupling_included": true, "bare_ionisation_energy_eV": 8.07, "bare_electron_affinity_eV": 3.2}, "film": {"formula": "LaAlO3", "space_group": "Pm-3m", "lattice_lengths_A": [3.775, 3.775, 3.775], "face": "(110)", "cells_in_the_ending": 1, "outer_planes_before_relaxing": "O, LaAlO at 1.3 Å, O₂ at 2.7 Å (the cut goes through a plane of O₂, and leaves it partly filled, with O)", "on_the_relaxed_bare_face": "each element's outermost atom lies at a depth of 0.0 Å for O, 0.9 Å for La and 1.1 Å for Al", "note": "The lattice lengths are the unstrained crystal's, and the bare levels the strained film's.", "hse06_gap_eV": 4.87, "r2scan_rvv10_gap_without_spin_orbit_coupling_eV": 4.0, "spin_orbit_coupling_included": true, "bare_ionisation_energy_eV": 7.48, "bare_electron_affinity_eV": 2.61}, "fit": "2 cells of LaAlO₃(110) on 1 of InNbO₄(110), with [1-10] along [001], in 38.8 Å² and 130 atoms; the film is strained by +0.1% and −3.7% in the plane and +0.8% along its normal", "values": {"valence_offset_eV": -0.27, "conduction_offset_eV": -0.27, "work_of_separation_J_per_m2": 1.54, "shortest_distance_across_A": 2.14, "interface_dipole_eV": -0.85, "alignment": "staggered (type II), with the lower conduction edge in LaAlO₃ and the higher valence edge in InNbO₄"}, "standard_errors": {}, "definitions": {"valence_offset_eV": "The film's valence edge less the substrate's.", "conduction_offset_eV": "The film's conduction edge less the substrate's.", "work_of_separation_J_per_m2": "The energy to part the interface into two relaxed slabs, with the film still strained.", "shortest_distance_across_A": "The shortest distance between an atom of the substrate and one of the film.", "interface_dipole_eV": "How far joining raises the film's levels against the substrate's, from where a common vacuum level puts them."}, "search": ["the learned potential PET-MAD, with D3's dispersion, relaxed 32 placings, and has a work of separation of 1.62 J/m² for this one", "InNbO₄ ends, before relaxing and in one cell of its face, in InNbO₂, O₂ at 0.8 Å, O₂ at 2.0 Å, InNbO₂ at 2.7 Å", "LaAlO₃ ends, before relaxing and in one cell of its face, in O, LaAlO at 1.3 Å, O₂ at 2.7 Å (the cut goes through a plane of O₂, and leaves it partly filled, with O)"], "other_endings": [], "bonding": "shortest distance across 2.14 Å (O–In, the film's atom first); contacts within 1.17 times their covalent radii and 0.7 Å of both atoms' shortest: O–In 2.6 per nm² at 2.14 Å, O–Nb 2.6 per nm² at 2.16 Å, La–O 5.1 per nm² at 2.36–2.49 Å", "structure": {"cell_A": [[5.146, 0.0, 0.0], [-0.087, 7.547, 0.0], [0.0, 0.0, 51.2]], "symbols": "O O Nb In O O O O In Nb O O O O Nb In O O O O In Nb O O O O Nb In O O O O In Nb O O O O Nb In O O O O In Nb O O O O Nb In O O O O In Nb O O O La Al O O O La Al O O O La Al O O O La Al O O O La Al O O O La Al O O O La Al O O O La Al O O O La Al O O O La Al O O O La Al O O O La Al O O O La Al O O O La Al O O", "substrate_atoms": 60, "positions_from_the_learned_potential_A": [[1.76, 4.56, 6.62], [1.28, 1.05, 6.56], [1.27, 2.82, 7.27], [1.54, 6.58, 7.19], [4.7, 3.19, 7.67], [3.4, 7.21, 7.81], [2.15, 2.55, 8.9], [0.53, 6.24, 8.99], [3.98, 3.42, 9.61], [4.0, 7.19, 9.53], [4.82, 1.37, 9.79], [3.05, 5.29, 9.82], [2.44, 0.0, 10.6], [0.63, 3.93, 10.67], [1.42, 5.63, 10.88], [1.43, 1.82, 10.9], [4.95, 6.62, 11.4], [3.19, 2.85, 11.56], [2.17, 5.52, 12.6], [0.46, 1.75, 12.76], [3.95, 6.56, 13.26], [3.99, 2.77, 13.27], [4.75, 4.48, 13.48], [3.04, 0.85, 13.51], [2.37, 3.1, 14.36], [0.57, 7.02, 14.39], [1.42, 1.18, 14.6], [1.37, 4.94, 14.61], [4.94, 2.2, 15.11], [3.15, 5.98, 15.27], [2.17, 1.09, 16.32], [0.38, 4.87, 16.47], [3.95, 2.12, 16.97], [3.9, 5.88, 16.99], [4.75, 0.05, 17.19], [2.95, 3.97, 17.23], [2.28, 6.21, 18.07], [0.57, 2.59, 18.11], [1.33, 4.3, 18.31], [1.37, 0.51, 18.33], [4.86, 5.31, 18.83], [3.15, 1.55, 18.98], [2.13, 4.23, 20.02], [0.38, 0.44, 20.19], [3.9, 5.23, 20.71], [3.91, 1.45, 20.69], [4.71, 3.14, 20.88], [2.9, 7.06, 21.0], [2.28, 1.79, 21.73], [0.5, 5.71, 21.85], [1.26, 7.44, 22.05], [1.34, 3.65, 21.98], [4.81, 0.88, 22.57], [3.17, 4.47, 22.68], [1.83, 7.51, 23.78], [0.55, 3.74, 23.9], [3.86, 0.49, 24.34], [4.01, 4.16, 24.36], [3.65, 5.96, 24.96], [3.22, 2.51, 24.95], [4.5, 4.23, 44.64], [3.56, 6.11, 43.66], [0.81, 4.23, 43.54], [1.07, 6.12, 43.73], [2.29, 4.23, 42.39], [4.91, 4.24, 42.09], [0.93, 6.12, 40.88], [3.5, 4.24, 40.91], [3.47, 6.12, 40.9], [4.74, 4.24, 39.5], [2.18, 4.24, 39.6], [3.49, 6.12, 38.22], [0.94, 4.24, 38.22], [0.91, 6.12, 38.22], [2.22, 4.24, 36.87], [4.79, 4.24, 36.87], [0.91, 6.12, 35.52], [3.51, 4.24, 35.52], [3.48, 6.12, 35.52], [4.79, 4.24, 34.18], [2.22, 4.24, 34.18], [3.49, 6.12, 32.83], [0.94, 4.24, 32.83], [0.91, 6.12, 32.83], [2.16, 4.23, 31.43], [4.73, 4.22, 31.57], [0.93, 6.14, 30.17], [3.51, 4.24, 30.15], [3.47, 6.12, 30.21], [4.93, 4.26, 29.0], [2.35, 4.27, 28.63], [3.56, 6.11, 27.31], [0.86, 4.23, 27.58], [1.02, 6.12, 27.37], [4.63, 4.16, 26.43], [4.54, 0.45, 44.64], [3.6, 2.33, 43.66], [0.86, 0.46, 43.54], [1.11, 2.35, 43.73], [2.33, 0.46, 42.39], [4.95, 0.47, 42.09], [0.97, 2.35, 40.88], [3.55, 0.46, 40.91], [3.52, 2.35, 40.9], [4.78, 0.46, 39.5], [2.22, 0.46, 39.6], [3.53, 2.35, 38.22], [0.98, 0.46, 38.22], [0.95, 2.35, 38.22], [2.26, 0.46, 36.87], [4.84, 0.46, 36.87], [0.96, 2.35, 35.52], [3.55, 0.46, 35.52], [3.53, 2.35, 35.52], [4.84, 0.46, 34.18], [2.26, 0.46, 34.18], [3.53, 2.35, 32.83], [0.98, 0.46, 32.83], [0.95, 2.35, 32.83], [2.23, 0.47, 31.45], [4.8, 0.47, 31.53], [0.96, 2.34, 30.18], [3.55, 0.45, 30.14], [3.51, 2.35, 30.14], [4.91, 0.43, 28.92], [2.35, 0.42, 28.66], [3.57, 2.35, 27.4], [0.88, 0.46, 27.53], [1.09, 2.35, 27.49], [4.68, 0.53, 26.31]], "relaxed_positions_A": [[1.76, 4.56, 6.62], [1.28, 1.05, 6.56], [1.27, 2.82, 7.27], [1.54, 6.58, 7.19], [4.7, 3.19, 7.67], [3.4, 7.21, 7.81], [2.15, 2.55, 8.9], [0.53, 6.24, 8.99], [3.98, 3.42, 9.61], [4.0, 7.19, 9.53], [4.82, 1.37, 9.79], [3.05, 5.29, 9.82], [2.44, 0.0, 10.6], [0.63, 3.93, 10.67], [1.42, 5.63, 10.88], [1.43, 1.82, 10.9], [4.95, 6.62, 11.4], [3.19, 2.85, 11.56], [2.17, 5.52, 12.6], [0.46, 1.75, 12.76], [3.95, 6.56, 13.26], [3.99, 2.77, 13.27], [4.75, 4.48, 13.48], [3.04, 0.85, 13.51], [2.37, 3.1, 14.36], [0.57, 7.02, 14.39], [1.42, 1.18, 14.6], [1.37, 4.94, 14.61], [4.94, 2.2, 15.11], [3.15, 5.98, 15.27], [2.17, 1.09, 16.32], [0.38, 4.87, 16.47], [3.95, 2.12, 16.97], [3.9, 5.88, 16.99], [4.75, 0.05, 17.19], [2.95, 3.97, 17.23], [2.28, 6.21, 18.07], [0.57, 2.59, 18.11], [1.33, 4.3, 18.31], [1.37, 0.51, 18.33], [4.86, 5.31, 18.83], [3.15, 1.55, 18.98], [2.13, 4.23, 20.02], [0.37, 0.43, 20.19], [3.9, 5.23, 20.72], [3.91, 1.45, 20.7], [4.72, 3.14, 20.88], [2.89, 7.06, 21.0], [2.28, 1.79, 21.74], [0.5, 5.71, 21.86], [1.26, 7.44, 22.05], [1.34, 3.66, 21.99], [4.81, 0.88, 22.58], [3.18, 4.48, 22.7], [1.81, 7.52, 23.79], [0.55, 3.74, 23.91], [3.85, 0.49, 24.35], [4.01, 4.16, 24.37], [3.64, 5.96, 24.99], [3.21, 2.51, 24.96], [4.5, 4.23, 44.68], [3.56, 6.1, 43.7], [0.81, 4.23, 43.57], [1.07, 6.12, 43.77], [2.29, 4.23, 42.43], [4.9, 4.24, 42.12], [0.93, 6.12, 40.91], [3.5, 4.23, 40.95], [3.47, 6.12, 40.94], [4.74, 4.23, 39.53], [2.18, 4.23, 39.64], [3.48, 6.12, 38.25], [0.93, 4.23, 38.25], [0.91, 6.12, 38.25], [2.22, 4.23, 36.91], [4.79, 4.23, 36.91], [0.91, 6.12, 35.56], [3.51, 4.23, 35.56], [3.48, 6.12, 35.56], [4.79, 4.23, 34.22], [2.22, 4.23, 34.22], [3.48, 6.12, 32.87], [0.93, 4.23, 32.87], [0.91, 6.12, 32.87], [2.15, 4.22, 31.45], [4.72, 4.22, 31.6], [0.93, 6.13, 30.19], [3.51, 4.24, 30.17], [3.47, 6.12, 30.23], [4.92, 4.26, 29.01], [2.34, 4.27, 28.65], [3.55, 6.11, 27.34], [0.85, 4.23, 27.59], [1.03, 6.12, 27.39], [4.62, 4.16, 26.45], [4.54, 0.45, 44.68], [3.6, 2.33, 43.7], [0.85, 0.46, 43.57], [1.11, 2.35, 43.77], [2.33, 0.46, 42.43], [4.95, 0.46, 42.12], [0.97, 2.35, 40.91], [3.55, 0.46, 40.95], [3.51, 2.35, 40.94], [4.78, 0.46, 39.53], [2.22, 0.46, 39.64], [3.53, 2.35, 38.25], [0.98, 0.46, 38.25], [0.95, 2.35, 38.25], [2.26, 0.46, 36.91], [4.84, 0.46, 36.91], [0.95, 2.35, 35.56], [3.55, 0.46, 35.56], [3.53, 2.35, 35.56], [4.84, 0.46, 34.22], [2.26, 0.46, 34.22], [3.53, 2.35, 32.87], [0.98, 0.46, 32.87], [0.95, 2.35, 32.87], [2.22, 0.47, 31.47], [4.8, 0.47, 31.56], [0.96, 2.34, 30.2], [3.55, 0.45, 30.16], [3.51, 2.35, 30.16], [4.91, 0.43, 28.93], [2.34, 0.42, 28.68], [3.56, 2.34, 27.42], [0.87, 0.46, 27.55], [1.09, 2.34, 27.51], [4.67, 0.53, 26.33]], "largest_force_eV_per_A": 0.011}, "notes_on_the_results": {"warnings": ["In the slab of LaAlO₃, the elements' potentials have shifted from the bulk's by amounts that differ by 0.26 eV, and their mean places its edges.", "LaAlO₃'s bare levels, and so the dipole, are those of its partly filled plane, and may be far from a real surface's. So may the line-up, where the crystals hardly bond."]}, "run_times": ["structure search with the learned potential PET-MAD and D3 (130 atoms): 269 s on 16 vCPUs (Intel Xeon).", "r²SCAN+rVV10 potentials and edges of a bulk crystal in our DFT code, 2 runs (5 to 12 atoms): 4 to 7 s each on 16 vCPUs (AMD EPYC).", "HSE06 band edges of a bulk crystal in our DFT code, 2 runs (5 to 12 atoms): 5 to 10 s each on 16 vCPUs (AMD EPYC).", "r²SCAN+rVV10 relaxation of a slab in our DFT code, 3 runs (60 to 130 atoms): 49 to 264 s each on 16 vCPUs (AMD EPYC, Intel Xeon).", "r²SCAN+rVV10 single point of a slab in our DFT code, 3 runs (60 to 130 atoms): 23 to 279 s each on 16 vCPUs (AMD EPYC, Intel Xeon)."]}